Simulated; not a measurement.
{"film": "amorphous In–Ga–Zn oxide (In:Ga:Zn = 1:3:2)", "defect": "an added N₂ molecule", "series": "N₂ molecules in amorphous In–Ga–Zn oxide (In:Ga:Zn = 1:3:2), from site to site", "method": "Plane-wave PAW DFT in our DFT code, at the one k-point (¼, ¼, ¼) and at the film's own fixed lattice. r²SCAN found the structures, with the middle of a smooth cutoff at 330 eV in the searches and then at 540 eV. HSE06, DD-PBE0 and HISS are single points at those structures, at 510 eV. DD-PBE0 has 1/ε∞ = 0.294 of exact exchange, by the film's calculated ε∞, and HISS is a double range-separated hybrid. An even number of electrons was relaxed without spin, and then tested for a lower magnetic state in r²SCAN, but not in the hybrids. \"HSE06, relaxed\" is no single point, but has each structure converged again in HSE06. At each charge DFT relaxed starting structures about the site. Where a first round of those gave a form of the wanted sort, with an even number of electrons, a learned potential proposed more. The lowest form of that sort was taken, which needn't be the lowest in the cell. Where hops were searched, it then settled, step by step, into any lower minimum that it reaches with its charge kept, either over less than 0.2 eV or, if that minimum is no hop away, by a way no higher than its lowest hop. The film wasn't annealed about it. Only whole, neutral N₂ was searched. The first starts lay within about 3.5 Å of the chosen O, and were followed wherever they relaxed to. No dispersion correction was added, which would lower a molecule's energy in the film. Its turning and rattling are treated as harmonic vibrations, which is crude in a wide void. A formation energy counts from the free molecule at rest. The edges are from a 2×2×2 mesh through Γ. Electrons that spread over more than a quarter of the atoms are the band's, and give no value. Atoms' charges and spins, lengths and harmonic wavenumbers are r²SCAN's, the last with all but the defect's own atoms held. A free energy adds the ideal gases, those atoms' modes and an O₂'s spin states, less the chosen O's three modes for each O of the film that those atoms include or replace, and no other change in the film's vibrations or edges. To see whether the glass itself had relaxed, each of r²SCAN's forms was undone and relaxed, which can miss a gain. A form one hop away wasn't, and may include one. It's the end of a hop that was recorded, and others may end lower. In, Ga and Zn count as bonded to O, F or N within 2.65, 2.35 and 2.5 Å, and to Cl within 0.35 more. Two anions are bonded within 2.1 Å, or 2.3 with Cl. A metal's count of O leaves out an added O₂. Its bond to O is broken or made if it passes that length by 0.15 Å on both sides. Coordinates are in Å from the middle of the defect's anions, or from the O that has most of a lone hole, as are a form's distances to the chosen site and to other forms. The film's change leaves out any atom that is added or taken out, with its bonds.", "film's_making": "The film is modelled by 8 cubic, periodic and stoichiometric cells of 168 atoms, with no surface and no hydrogen of their own. A learned potential cooled each from a melt, at 10 K/ps from 1,900 to 700 K, at no pressure. r²SCAN relaxed the cells to zero pressure, though a cube keeps a shear stress of about 1 GPa, and aged them: it put a vacancy (neutral, and +2) or a proton at each O, or a hydride beside each metal atom, relaxed, undid that and relaxed again, and kept any form that was over 0.04 eV lower with no O–O or metal–metal bond. A wider search can still find lower ones. A sputtered or ALD film isn't made so, and its structure may differ.", "known_errors": "At 30 sites of ten such defects in three compositions, r²SCAN's search was repeated with up to twice the starts and other random shakes. Of their 55 forms, 51 kept their energy within 0.05 eV. The other four differed by 0.3 to 0.5 eV (20 to 35% of r²SCAN's mean gap), two each way, so a search can miss a lower form. In cells four times as large, relaxed again in r²SCAN at the lower cutoff and with no new search, 55 formation energies moved by 0.13 eV, and 39 levels by 0.12 (root mean squares; both about 9% of that gap). Those of charged added O, of two holes and of two trapped electrons moved by up to 0.5. At the same structures, 16 r²SCAN levels differed in VASP by 0.04 eV, and 47 formation energies by 0.08 (root mean squares; 3 and 6% of that gap).", "lab_check": "No energy or level of this defect in an amorphous film was compared with a measurement, so those and their trends with composition are unchecked.", "cell": {"atoms": "In12 Ga36 Zn24 O96", "side_Å": 12.77, "film's_density_g/cm³": 5.48}, "site": "cell 6, site 90, an O that was chosen beside its cell's widest void", "cell's_gap_eV": {"r²SCAN": 1.71, "HSE06": 2.84, "DD-PBE0": 3.98, "HISS": 3.83, "HSE06, relaxed": 2.96}, "charges": [{"charge": "0", "starting_structures": "27", "it_is": "an N₂ molecule", "bonds": ["N–N at 1.098 Å"], "its_anions": [{"atom": "N", "its_metals_(and_how_many_O_each_has)": "Zn at 2.29 Å (4 O)", "Bader_charge_e": -0.09}, {"atom": "N", "its_metals_(and_how_many_O_each_has)": "none", "Bader_charge_e": -0.05}], "from_the_chosen_site_Å": 2.27, "film's_change": {"furthest_move": "O by 0.34 Å"}, "atoms_within_3.5_Å_xyz": "N 0.16 0.23 0.48; N -0.16 -0.23 -0.48; O -2.57 -0.03 -0.31; O 2.14 1.20 -1.05; Zn 0.63 -0.82 2.46; Ga 2.62 -0.47 -0.37; O -0.76 -2.67 0.22; O -0.72 2.64 0.59; O 2.36 -0.71 1.43; Ga -2.31 1.69 0.22; O 1.86 -1.84 -1.29; O -1.28 -0.34 2.66; O -1.25 1.72 -2.12; Zn 1.61 2.64 0.12; In -1.94 -0.27 -2.44; Ga 0.70 -3.14 -0.79; Zn -2.93 -1.13 1.24; In 0.79 1.63 -2.96", "its_own_atoms'_wavenumbers_cm⁻¹": [2337, 346, 300, 267, 222, 150], "formation_energy_eV": {"r²SCAN": 1.49, "HSE06": 1.94, "DD-PBE0": 1.9, "HISS": 1.83, "HSE06, relaxed": 1.96}, "to_add_for_a_free_energy_eV": {"against": "1 bar of N₂", "100 °C": 0.65}}], "note_on_the_runs": "A run of rough relaxations has up to four, with the time of all and the steps of the longest.", "run_times": ["rough r²SCAN relaxations of a search, in our DFT code, 8 runs (168 to 170 atoms): 111 to 1,664 s each on 4 vCPUs (AMD EPYC, Intel Xeon).", "relaxations with a learned potential, and not DFT (170 atoms): 7 s on one shared H100.", "r²SCAN relaxation and single point, in our DFT code, 2 runs (168 to 170 atoms): 173 to 372 s each on 8 vCPUs (AMD EPYC, Intel Xeon).", "single points in HSE06, DD-PBE0, HISS, with the search for lower states, in our DFT code (170 atoms): 40 s on one H100.", "HSE06 relaxation and single point, in our DFT code (170 atoms): 35 s on one H100.", "r²SCAN force constants by finite differences, in our DFT code, 2 runs (168 to 170 atoms): 285 to 856 s each on 8 vCPUs (Intel Xeon).", "the molecule N₂ in each method, with its modes, in our DFT code (2 atoms): 301 s on 8 vCPUs (Intel Xeon).", "rough r²SCAN relaxations of a search, in our DFT code (168 atoms): 54 s on 8 vCPUs (AMD EPYC).", "single points in HSE06, DD-PBE0, HISS, with the search for lower states, in our DFT code (168 atoms): 40 s on one H200.", "HSE06 relaxation and single point, in our DFT code (168 atoms): 32 s on one H200.", "single points in r²SCAN, HSE06, DD-PBE0, HISS, with the search for lower states, in our DFT code (168 atoms): 119 s on one H200.", "single points in HSE06, with the search for lower states, in our DFT code (168 atoms): 43 s on one H200."]}